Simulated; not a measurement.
{"material": "I4₁/amd YSi₂(001) on P6₃/mmc MoSe₂(0001)", "family": "metals on semiconductors and insulators", "design": {"substrate": "MoSe2", "film": "YSi2", "fit": 1}, "method": "One abrupt interface between two stoichiometric slabs in vacuum, at 0 K, with the film strained to the substrate. Indices are on the axes of each space group's standard setting. Each crystal was relaxed beforehand in r²SCAN+rVV10 in VASP. The learned potential PET-MAD ranked its faces and endings, and with D3 chose the arrangement, and but for magnetic metals and some other magnets set the film's thinning and inner displacements and each slab's far face, which DFT holds as they are. r²SCAN+rVV10 in our DFT code (PAW, 480 eV, dipole correction) relaxed up to 6 Å on each side of the interface, and the same atoms of each slab alone, for up to three pairs of endings. The values are those of the pair with the highest work of separation less the cost of its two cuts, which is the potential's less what the bare slabs gain in DFT. Band edges are those of the unstrained bulk crystals in HSE06, plus any spin–orbit shift from r²SCAN in VASP, lined up by the atoms' potentials in each slab's middle, and followed to the interface along any field there.", "check_against_measurements": {"summary": "The barriers were compared with published measurements on 249 pairs, whatever face was measured and with a pair's two barriers related by its measured gap, and were 0.45 eV off for electrons and 0.53 for holes (root mean square), with the largest misses on wide gaps. Their differences between two substrates under one metal beat predicting none, though for electrons only narrowly without the gaps of over 5 eV, but those between two metals on one substrate didn't: they were 0.44 eV off against 0.38, though 70% of those measured at 0.2 eV or more had the right sign. The works were compared with those of 62 pairs, mostly from liquid drops on ceramics or glass and then raised by 28% (the median by which the solid metals' calculated surface energies exceed their liquids' measured surface tensions), and were 0.76 J/m² too high on average, most of all on nitrides, SiC and diamond, and their differences were worse than predicting none (1.04 against 0.54 J/m²). The dipole is unchecked. Where two metals' barriers were calculated to differ by 0.65 eV or more, the measured difference was typically a third of that, so a ranking of metals is the calculation's, and may not hold in real contacts. The 25 electron barriers that were calculated at 0.6 eV or less, with 1.5 eV or more for holes, were 0.5 eV too low on average. About a fifth of the library was added after this comparison: most of its magnets, ordered alloys and semimetals, every crystal of over 24 atoms, and those with Pr, Nd or a noble gas. Eleven electron barriers with those metals, seven of them Cr's, were then 0.77 eV off, or 0.43 without Cr on BN, which was 2.2 eV too low. Three more were stopped unfinished.", "properties": {"electron barrier": {"bar": "missed, with an error in a change of substrate of 0.63 eV, against a bar of 0.40 and 1.31 for predicting no change", "least_change_taken_as_resolved": "0.65 eV"}, "hole barrier": {"bar": "missed, with an error in a change of substrate of 0.80 eV, against a bar of 0.40 and 1.71 for predicting no change", "least_change_taken_as_resolved": "0.8 eV"}}, "failed": {"a barrier's change between two metals on one substrate": "an error of 0.44 eV, against a bar of 0.40 and 0.38 for predicting no change", "work of separation": "an error in a change of 1.04 J/m², against a bar of 0.45 and 0.54 for predicting no change"}}, "known_limit": "Against measurements of liquid metals on crystals with a gap, this method's works of separation did worse than predicting no change. They are those of ideal, clean faces, and can be many times the measured ones, above all on diamond, SiC and nitrides.", "warnings": ["Nothing tests how far the two crystals would react in time, or whether this interface could be grown. Other faces, endings or oxygen contents can give very different values."], "substrate": {"formula": "MoSe2", "space_group": "P6_3/mmc", "lattice_lengths_A": [3.31, 3.31, 13.126], "face": "(0001)", "cells_in_the_ending": 1, "outer_planes_before_relaxing": "Se, Mo at 1.7 Å", "on_the_relaxed_bare_face": "each element's outermost atom lies at a depth of 0.0 Å for Se and 1.7 Å for Mo", "hse06_gap_eV": 1.4, "r2scan_rvv10_gap_without_spin_orbit_coupling_eV": 1.0, "spin_orbit_coupling_included": true, "bare_ionisation_energy_eV": 5.4, "bare_electron_affinity_eV": 4.0}, "film": {"formula": "YSi2", "space_group": "I4_1/amd", "lattice_lengths_A": [3.953, 3.953, 14.593], "face": "(001)", "cells_in_the_ending": 1, "outer_planes_before_relaxing": "Si, Y at 1.2 Å, Si at 2.4 Å", "on_the_relaxed_bare_face": "each element's outermost atom lies at a depth of 0.0 Å for Si and 1.1 Å for Y", "note": "The lattice lengths are the unstrained crystal's, and the bare levels the strained film's.", "bare_work_function_eV": 4.56}, "fit": "3 cells of YSi₂(001) on 5 of MoSe₂(0001), with [1-10] along [1-100], in 47.4 Å² and 96 atoms; the film is strained by +2.6% and −1.3% in the plane and −0.7% along its normal", "values": {"electron_barrier_eV": 0.49, "hole_barrier_eV": 0.91, "work_of_separation_J_per_m2": 0.35, "shortest_distance_across_A": 3.06, "interface_dipole_eV": 0.07}, "standard_errors": {}, "definitions": {"electron_barrier_eV": "The substrate's conduction edge less the Fermi level.", "hole_barrier_eV": "The Fermi level less the substrate's valence edge.", "work_of_separation_J_per_m2": "The energy to part the interface into two relaxed slabs, with the film still strained.", "shortest_distance_across_A": "The shortest distance between an atom of the substrate and one of the film.", "interface_dipole_eV": "How far joining raises the film's levels against the substrate's, from where a common vacuum level puts them."}, "search": ["the learned potential PET-MAD, with D3's dispersion, relaxed 32 placings, and has a work of separation of 0.45 J/m² for this one", "MoSe₂ ends, before relaxing and in one cell of its face, in Se, Mo at 1.7 Å", "YSi₂ ends, before relaxing and in one cell of its face, in Si, Y at 1.2 Å, Si at 2.4 Å"], "other_endings": [], "bonding": "shortest distance across 3.06 Å (Si–Se, the film's atom first); contacts within 1.17 times their covalent radii and 0.7 Å of both atoms' shortest: none", "structure": {"cell_A": [[0.0, 5.733, 0.0], [-8.275, -2.867, 0.0], [0.0, 0.0, 51.84]], "symbols": "Se Mo Se Se Mo Se Se Mo Se Se Mo Se Se Mo Se Se Mo Se Se Mo Se Se Mo Se Se Mo Se Se Mo Se Se Mo Se Se Mo Se Se Mo Se Se Mo Se Se Mo Se Se Mo Se Se Mo Se Se Mo Se Se Mo Se Se Mo Se Si Y Si Si Y Si Si Y Si Si Y Si Si Y Si Si Y Si Si Y Si Si Y Si Si Y Si Si Y Si Si Y Si Si Y Si", "substrate_atoms": 60, "positions_from_the_learned_potential_A": [[-4.96, 0.96, 6.53], [-6.62, 1.91, 8.18], [-4.96, 0.95, 9.83], [-6.62, 1.91, 13.11], [-4.96, 0.96, 14.77], [-6.62, 1.91, 16.43], [-4.96, 0.96, 19.68], [-6.62, 1.91, 21.34], [-4.96, 0.96, 23.0], [-6.63, 1.94, 26.25], [-4.97, 0.99, 27.88], [-6.6, 1.95, 29.56], [-1.65, 0.96, 6.53], [-3.31, 1.91, 8.18], [-1.65, 0.95, 9.83], [-3.31, 1.91, 13.11], [-1.66, 0.96, 14.77], [-3.31, 1.91, 16.43], [-1.66, 0.96, 19.68], [-3.31, 1.91, 21.34], [-1.66, 0.96, 23.0], [-3.3, 1.94, 26.24], [-1.65, 0.99, 27.91], [-3.32, 1.95, 29.52], [-3.31, 3.82, 6.53], [-4.96, -0.96, 8.18], [-3.31, 3.82, 9.83], [-4.96, -0.96, 13.11], [-3.31, 3.82, 14.77], [-4.96, -0.96, 16.43], [-3.31, 3.82, 19.68], [-4.96, -0.96, 21.34], [-3.31, 3.82, 23.0], [-4.97, -0.93, 26.24], [-3.3, 3.86, 27.88], [-4.96, -0.92, 29.52], [-6.62, -1.91, 6.53], [-8.27, -0.96, 8.18], [-6.62, -1.91, 9.83], [0.0, 1.91, 13.11], [-6.62, -1.91, 14.77], [0.0, 1.91, 16.43], [-6.62, -1.91, 19.68], [0.0, 1.91, 21.34], [-6.62, -1.91, 23.0], [-0.0, 1.95, 26.26], [-6.63, -1.88, 27.91], [-8.27, -0.93, 29.59], [-8.27, 0.96, 6.53], [-1.65, 4.78, 8.18], [-8.27, 0.95, 9.83], [-1.66, 4.78, 13.11], [0.0, 3.82, 14.77], [-1.66, 4.78, 16.43], [0.0, 3.82, 19.68], [-1.66, 4.78, 21.34], [0.0, 3.82, 23.0], [-1.64, 4.81, 26.25], [-0.0, 3.85, 27.92], [-1.67, 4.81, 29.57], [-4.05, 3.44, 45.31], [-1.29, 3.44, 44.23], [-4.05, 3.45, 43.03], [-2.66, -0.85, 41.79], [-2.66, 2.01, 40.6], [-2.66, -0.85, 39.49], [-1.29, 3.44, 38.26], [-4.05, 3.44, 37.13], [-1.29, 3.44, 35.95], [-2.65, 2.0, 34.72], [-2.67, -0.87, 33.51], [-2.69, 1.99, 32.4], [-1.29, 0.57, 45.31], [-6.8, -2.29, 44.23], [-1.29, 0.58, 43.03], [-8.18, -0.85, 41.79], [-8.18, 2.01, 40.6], [-8.18, -0.85, 39.49], [-6.81, -2.29, 38.26], [-1.29, 0.58, 37.14], [-6.81, -2.28, 35.95], [-8.19, 2.01, 34.73], [-8.18, -0.86, 33.44], [-8.18, 2.0, 32.44], [-6.81, 0.57, 45.31], [-4.05, 0.58, 44.23], [-6.81, 0.58, 43.03], [-5.42, 2.01, 41.79], [-5.42, -0.85, 40.6], [-5.42, 2.02, 39.49], [-4.05, 0.57, 38.26], [-6.81, 0.58, 37.13], [-4.05, 0.57, 35.95], [-5.44, -0.85, 34.72], [-5.42, 2.01, 33.53], [-5.41, -0.87, 32.39]], "relaxed_positions_A": [[-4.96, 0.96, 6.53], [-6.62, 1.91, 8.18], [-4.96, 0.95, 9.83], [-6.62, 1.91, 13.11], [-4.96, 0.96, 14.77], [-6.62, 1.91, 16.43], [-4.96, 0.96, 19.68], [-6.62, 1.91, 21.34], [-4.96, 0.96, 23.0], [-6.63, 1.93, 26.2], [-4.97, 0.98, 27.83], [-6.6, 1.94, 29.51], [-1.65, 0.96, 6.53], [-3.31, 1.91, 8.18], [-1.65, 0.95, 9.83], [-3.31, 1.91, 13.11], [-1.66, 0.96, 14.77], [-3.31, 1.91, 16.43], [-1.66, 0.96, 19.68], [-3.31, 1.91, 21.34], [-1.66, 0.96, 23.0], [-3.3, 1.93, 26.18], [-1.65, 0.98, 27.86], [-3.32, 1.94, 29.48], [-3.31, 3.82, 6.53], [-4.96, -0.96, 8.18], [-3.31, 3.82, 9.83], [-4.96, -0.96, 13.11], [-3.31, 3.82, 14.77], [-4.96, -0.96, 16.43], [-3.31, 3.82, 19.68], [-4.96, -0.96, 21.34], [-3.31, 3.82, 23.0], [-4.97, -0.94, 26.18], [-3.31, 3.85, 27.83], [-4.96, -0.93, 29.48], [-6.62, -1.91, 6.53], [-8.27, -0.96, 8.18], [-6.62, -1.91, 9.83], [0.0, 1.91, 13.11], [-6.62, -1.91, 14.77], [0.0, 1.91, 16.43], [-6.62, -1.91, 19.68], [0.0, 1.91, 21.34], [-6.62, -1.91, 23.0], [-0.0, 1.94, 26.21], [-6.62, -1.89, 27.85], [-8.27, -0.93, 29.54], [-8.27, 0.96, 6.53], [-1.65, 4.78, 8.18], [-8.27, 0.95, 9.83], [-1.66, 4.78, 13.11], [0.0, 3.82, 14.77], [-1.66, 4.78, 16.43], [0.0, 3.82, 19.68], [-1.66, 4.78, 21.34], [0.0, 3.82, 23.0], [-1.64, 4.8, 26.2], [-0.0, 3.85, 27.88], [-1.67, 4.8, 29.52], [-4.05, 3.43, 45.35], [-1.29, 3.44, 44.26], [-4.05, 3.44, 43.06], [-2.66, -0.86, 41.83], [-2.67, 2.01, 40.64], [-2.66, -0.86, 39.52], [-1.29, 3.43, 38.29], [-4.05, 3.43, 37.17], [-1.28, 3.43, 35.99], [-2.66, 2.0, 34.78], [-2.67, -0.86, 33.6], [-2.68, 2.01, 32.5], [-1.29, 0.57, 45.35], [-6.8, -2.3, 44.26], [-1.29, 0.58, 43.06], [-8.18, -0.86, 41.83], [-8.18, 2.01, 40.64], [-8.18, -0.86, 39.52], [-6.81, -2.3, 38.29], [-1.29, 0.57, 37.17], [-6.81, -2.29, 35.99], [-8.18, 2.0, 34.77], [-8.18, -0.87, 33.52], [-8.18, 2.0, 32.51], [-6.81, 0.57, 45.35], [-4.05, 0.57, 44.26], [-6.81, 0.58, 43.06], [-5.42, 2.0, 41.83], [-5.42, -0.86, 40.64], [-5.42, 2.01, 39.52], [-4.05, 0.57, 38.29], [-6.81, 0.57, 37.17], [-4.04, 0.57, 35.99], [-5.43, -0.86, 34.78], [-5.42, 2.01, 33.61], [-5.41, -0.86, 32.5]], "largest_force_eV_per_A": 0.046}, "run_times": ["structure search with the learned potential PET-MAD and D3 (96 atoms): 102 s on 16 vCPUs (AMD EPYC).", "r²SCAN+rVV10 potentials and edges of a bulk crystal in our DFT code (6 atoms): 5 s on 16 vCPUs (AMD EPYC).", "HSE06 band edges of a bulk crystal in our DFT code (6 atoms): 9 s on 16 vCPUs (AMD EPYC).", "r²SCAN+rVV10 relaxation of a slab in our DFT code, 3 runs (36 to 96 atoms): 32 to 211 s each on 16 vCPUs (AMD EPYC).", "r²SCAN+rVV10 single point of a slab in our DFT code, 3 runs (36 to 96 atoms): 31 to 194 s each on 16 vCPUs (Intel Xeon)."]}